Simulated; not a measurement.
{"formula": "Y6Mg23Te", "space_group": "Fm-3m", "property": "orbital make-up of the electronic states", "method": {"name": "r²SCAN, with Löwdin's projections of the states", "program": "our DFT code", "known_error": "In our tests on 61 crystals, our DFT code and VASP agreed within 0.05 eV on a centre and 1 point on a share nine times in ten, but another choice of orbitals often changes a share by 10 to 60% of itself, and typically moves a centre by 0.1 eV, or by 0.3 for an early metal's d and 0.7 for a metal's p."}, "notes": ["Our DFT code projects the states on free atoms' orbitals, made orthogonal by Löwdin's method, and our own script averages over energy, so counts and shares are approximate.", "A shell's centre is the mean energy of the middle 80% of its filled states, over all its element's atoms, and its marks are the means around their 10% and 90% points. Its count includes its share of the bonds, so a formally empty shell has one too.", "Energies are from the Fermi level, and states are counted down to −17 eV. A shell may have gaps between its marks, so its centre is a mean and needn't be a level. Weight in a distant band can pull a mark far out, and the centre too.", "Densities of states are of both spins, and are converged to about 5%, except beside narrow peaks and in dips. Those at the Fermi level are averaged over about 0.1 eV, so beside a steep edge they take in its tail.", "The d shell of Y is wide enough to take in part of the neighbours' states, so its weight in the filled states and at the Fermi level can be too high.", "These states are calculated without spin–orbit coupling, which would split Te 5p."], "caution": "Some of these results are doubtful; see the notes after them.", "structure": {"cell": {"a": 14.339}, "sites": [["Y", "24e", 0.2886, 0, 0], ["Mg", "4a", 0, 0, 0], ["Mg", "24d", 0, 0.25, 0.25], ["Mg", "32f", 0.1217, 0.1217, 0.1217], ["Mg", "32f", 0.331, 0.331, 0.331], ["Te", "4b", 0.5, 0.5, 0.5]], "relaxed_in": "r²SCAN", "starting_structure": "a guess, made by putting other elements into another crystal's structure, and relaxing or resizing it with learned potentials"}, "values": {"filled_shells": {"Y 4d": {"electrons_per_atom": 2.6, "centre_eV": -1.38, "lower_mark_eV": -4.0, "upper_mark_eV": -0.2}, "Te 5s": {"electrons_per_atom": 1.6, "centre_eV": -12.49, "lower_mark_eV": -12.5, "upper_mark_eV": -11.1}, "Te 5p": {"electrons_per_atom": 4.5, "centre_eV": -4.27, "lower_mark_eV": -5.0, "upper_mark_eV": -2.6}}, "states_at_the_fermi_level_per_eV_per_atom": 0.6, "mean_states_per_eV_per_atom_in_ranges_from_the_fermi_level": {"−1.5 to 0 eV": 0.54, "−0.3 to 0 eV": 0.52, "0 to 0.3 eV": 0.6, "0 to 1.5 eV": 0.54}, "shares_at_the_fermi_level_percent": {"Y 4d": 45, "the rest": 54}, "states_at_the_fermi_level_per_eV_per_atom_of_its_element": {"Y 4d": 1.37, "Te 5s": 0.016, "Te 5p": 0.046}}, "ground_state": {"method": "r²SCAN", "program": "our DFT code", "energy_above_hull_meV_per_atom": 0, "magnetic_order": "none"}, "notes_on_the_results": {"notes": ["Within 1.5 eV of the Fermi level the density of states, per eV and atom and averaged over about 0.1 eV, is highest (0.69) at −0.80 eV. Within 1.5 eV of the Fermi level it is lowest (0.38) at +0.45 eV.", "The rest of the states lies in shells that aren't named, such as most elements' outer s, or in no orbital, as between the atoms. At the Fermi level it is so large that the named shells are a poor description. Most metals' empty p shells aren't projected on, so their neighbours' counts and shares take in part of that weight."]}, "run_times": {"this_property": ["Our DFT code, r²SCAN single point with density of states (30 atoms, 5×5×5 k-mesh, 8×8×8 k-mesh for the density of states): 29 s on 16 vCPUs (AMD EPYC)."]}}